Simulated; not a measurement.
{"series": "Single impacts of Xe at 25 eV on bare monoclinic HfO₂(-111), along the normal", "what_changes": "the aim", "about": "These values are gathered from the members' own records, and the series may have further members that aren't given here. A pair of members is compared in the methods that have both. The methods disagree on it if two put it in opposite orders, each by more than any stated margin, and it's otherwise too close to tell if one is within that margin. Signs are counted likewise. A percentage is null where the mean size is within the margin. Agreement between methods doesn't show that they're right.", "quantities": [{"quantity": "the share of its energy that the projectile takes away, in %", "methods_and_checks": ["Each value is from one trajectory of a neutral atom into a slab at rest, by Born–Oppenheimer dynamics in VASP in the functional that is named. It hasn't been checked against measurements. The periodic cells are small, which can change what leaves and the damage. Such cells were tested against much larger ones with Ar, on a learned potential. Where either cell lost an atom off its top, both lost as many in about 70%. The counts of broken bonds differed by 28% of their mean. Bonds are judged by distance."], "members": [{"member": "a point 0.1 Å from the highest Hf atom", "note": "In r²SCAN: The Xe is reflected, and keeps 2.53 eV (10.1% of its energy). Nothing else leaves within 493 fs. No bond is left broken or new. Its own record lists a doubt.", "r²SCAN": 10.1}, {"member": "point 1 of an evenly scattered sequence", "note": "In r²SCAN: The Xe is reflected, and keeps 3.97 eV (15.9% of its energy). Nothing else leaves within 422 fs. No bond is left broken or new.", "r²SCAN": 15.9}]}, {"quantity": "the projectile's greatest depth beneath the host's highest atom, in Å", "methods_and_checks": ["Each value is from one trajectory of a neutral atom into a slab at rest, by Born–Oppenheimer dynamics in VASP in the functional that is named. It hasn't been checked against measurements."], "members": [{"member": "a point 0.1 Å from the highest Hf atom", "note": "Its own record lists a doubt.", "r²SCAN": -0.78}, {"member": "point 1 of an evenly scattered sequence", "r²SCAN": 0.56}]}, {"quantity": "the greatest kinetic energy of any of the slab's atoms, in eV", "methods_and_checks": ["Each value is from one trajectory of a neutral atom into a slab at rest, by Born–Oppenheimer dynamics in VASP in the functional that is named. It hasn't been checked against measurements."], "members": [{"member": "a point 0.1 Å from the highest Hf atom", "note": "Its own record lists a doubt.", "r²SCAN": 14.96}, {"member": "point 1 of an evenly scattered sequence", "r²SCAN": 5.56}]}, {"quantity": "the potential energy at the step with the greatest force on the projectile, in eV", "methods_and_checks": ["Single points in VASP on structures from one r²SCAN trajectory for each member, counted from the slab at rest and the projectile far away. All the methods share those structures, and what an impact leaves is partly chance, so their agreement doesn't make a jump between members a trend. No such energy has been checked against a measurement."], "members": [{"member": "a point 0.1 Å from the highest Hf atom", "note": "Its own record lists a doubt.", "r²SCAN": 16.31, "r²SCAN+rVV10": 16.03, "PBEsol": 15.35, "RPBE": 17.07}, {"member": "point 1 of an evenly scattered sequence", "r²SCAN": 12.21, "r²SCAN+rVV10": 11.84, "PBEsol": 11.14, "RPBE": 13.04}], "agreement": {"margin": 0.2, "all methods": {"on_each_member's_sign": {"agree": 2, "disagree": 0}, "on_each_pair's_order": {"agree": 1, "disagree": 0}}, "r²SCAN+rVV10 against r²SCAN": {"on_each_member's_sign": {"agree": 2, "disagree": 0}, "on_each_pair's_order": {"agree": 1, "disagree": 0}, "mean_difference": -0.325, "mean_absolute_difference_as_percent_of_the_mean_size": 2.3, "mean_absolute_difference_in_changes_between_members_as_percent_of_their_mean_size": 2.2}, "PBEsol against r²SCAN": {"on_each_member's_sign": {"agree": 2, "disagree": 0}, "on_each_pair's_order": {"agree": 1, "disagree": 0}, "mean_difference": -1.01, "mean_absolute_difference_as_percent_of_the_mean_size": 7.1, "mean_absolute_difference_in_changes_between_members_as_percent_of_their_mean_size": 2.7}, "RPBE against r²SCAN": {"on_each_member's_sign": {"agree": 2, "disagree": 0}, "on_each_pair's_order": {"agree": 1, "disagree": 0}, "mean_difference": 0.795, "mean_absolute_difference_as_percent_of_the_mean_size": 5.6, "mean_absolute_difference_in_changes_between_members_as_percent_of_their_mean_size": 1.7}}}]}